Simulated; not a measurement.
{"formula": "RaMnBi2", "space_group": "I4/mmm", "property": "Bader charges", "method": {"name": "r²SCAN+rVV10, with Bader's analysis of the density", "program": "our DFT code", "known_error": "In our tests on over 100 crystals, our DFT code's and VASP's mean charges of an element differed by 0.01 e in the median, and by about 0.3 e at most, in perchlorates, where our DFT code's match a calculation with all the electrons."}, "notes": ["Sites are numbered by element in the order of the structure's list, and are given only where an element's atoms differ by 0.05 e or more.", "A Bader charge is not an oxidation state: in a salt it's usually smaller, and in an alloy it also counts how the atoms share the space.", "Our own script averages the atoms' charges, and gives any maximum of the density on a bond between two like atoms of a non-metal or metalloid to those atoms.", "Electrons between the atoms, as in an electride, count as an atom's unless the density has a maximum there.", "The values leave out spin–orbit coupling.", "The remaining notes are on the crystal's structure and ground state.", "Nearly all the compounds of Ra from which the hull is built are copies of like elements' compounds, so a missing competing phase is likelier than usual.", "r²SCAN+rVV10 can give a metal moments that are too large, or that the real one lacks, and can choose the wrong order."], "caution": "The crystal's structure or ground state is in some doubt; see the notes after the results.", "values": {"mean_charges_e": {"Ra": 1.29, "Mn": 0.62, "Bi": -0.96}, "charges_of_unlike_sites_e": {"Bi1": -0.61, "Bi2": -1.31}, "mean_basin_volumes_Å3": {"Ra": 33.6, "Mn": 17.8, "Bi": 42.5}}, "structure": {"cell": {"a": 4.643, "c": 25.319}, "sites": [["Ra", "4e", 0, 0, 0.1146], ["Mn", "4d", 0, 0.5, 0.25], ["Bi", "4c", 0, 0.5, 0], ["Bi", "4e", 0, 0, 0.3157]], "relaxed_in": "r²SCAN+rVV10", "starting_structure": "a guess, made by putting other elements into another crystal's structure, with its cell estimated from like compounds, by learned potentials and a fit to DFT's volumes"}, "ground_state": {"method": "r²SCAN+rVV10", "program": "our DFT code", "energy_above_hull_meV_per_atom": 0, "magnetic_order": "antiferromagnetic"}, "notes_on_the_results": {"notes": ["The remaining notes are on the crystal's structure and ground state.", "The ground state's bands, in r²SCAN+rVV10, touch or overlap only slightly, and that functional can close a real gap."]}, "run_times": {"this_property": ["Our DFT code, r²SCAN+rVV10 single point with Bader charges (8 atoms, 324 k-points, spin-polarised): 56 s on 16 vCPUs (Intel Xeon)."]}}